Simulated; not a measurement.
{"formula": "Ba2PdCmO6", "space_group": "Fm-3m", "property": "plasma frequency and Fermi velocity", "method": {"name": "r²SCAN", "program": "The DFT code and BoltzTraP2 26.3.1", "known_error": "In our tests on 28 metals, its plasma frequencies missed the measured ones by 13% in the median and were mostly too high, most of all in the magnets Fe and FeSn, at 1.7 and 2.6 times the measured."}, "notes": ["BoltzTraP2 interpolated the bands from 56 irreducible k-points. The sums over the Fermi surface are at 300 K, without spin–orbit coupling. The plasma frequency is Drude's, unscreened. All electrons are taken to have one mean free path λ, which isn't calculated. Correlations that make electrons heavier are left out.", "In reality an actinide's 5f bands are much changed by spin–orbit coupling and by correlation, which are left out, so these figures are only a rough guide wherever those bands reach the Fermi level.", "These are the figures of the magnetic order that is given, and can change much with that order.", "The remaining notes are on the crystal's structure and ground state.", "Nearly all the compounds of Cm from which the hull is built are copies of like elements' compounds, so a missing competing phase is likelier than usual.", "Without a U, r²SCAN can turn an insulating oxide or halide with moments into a metal.", "r²SCAN can choose the wrong magnetic order in a metal."], "structure": {"cell": {"a": 8.382}, "sites": [["Ba", "8c", 0.25, 0.25, 0.25], ["Pd", "4a", 0, 0, 0], ["Cm", "4b", 0.5, 0.5, 0.5], ["O", "24e", 0.2403, 0, 0]], "relaxed_in": "r²SCAN", "starting_structure": "a guess, made by putting other elements into another crystal's structure, with its cell estimated from like compounds, by learned potentials and a fit to DFT's volumes"}, "values": {"plasma_frequency_eV": 2.32, "rms_fermi_velocity_1e5_m_per_s": 3.37, "resistivity_times_mean_free_path_1e-16_ohm_m2": 33.9, "spin_polarisation_of_current_percent": 100}, "ground_state": {"method": "r²SCAN", "program": "dft", "energy_above_hull_meV_per_atom": 9, "magnetic_order": "ferromagnetic"}, "notes_on_the_results": {"notes": ["The mean plasma frequency is 2.32 eV for the majority spin and 0.00 eV for the minority spin, which add in squares. In these sums the two spins have 0.27 and 0.00 states per eV and atom. With one relaxation time, the current's spin polarisation is 100%, in favour of the majority spin."]}, "run_times": {"this_property": ["r²SCAN single point with band energies (10 atoms, 9×9×9 k-mesh, bands at 29 k-points, spin-polarised): 46 s on 4 vCPUs (Intel Xeon).", "r²SCAN single point with band energies, 2 runs (10 atoms, 9×9×9 k-mesh, spin-polarised): 20 s (bands at 56 k-points) and 31 s (bands at 320 k-points) on 16 vCPUs (Intel Xeon).", "BoltzTraP2, band interpolation and Boltzmann transport, 2 runs (10 atoms, 7 bands): 4 s (29 irreducible k-points) and 5 s (56 irreducible k-points) on 4 vCPUs (AMD EPYC).", "Together these used 17 vCPU-minutes."]}}